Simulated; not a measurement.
{"step": "CH3N* → CH3* + N*", "face": "Ru(0001)", "method": "r²SCAN+rVV10 single points in two plane-wave PAW programs, our DFT code and VASP 6.6.1 (at 600 eV, mostly on its GW or hard potentials, with real-space projectors and from a rough start in RPBE), on a saddle and the minima on its two sides, as rev-vdW-DF2 made them from a learned potential's path. They share the slab of 64 atoms, the k-mesh and the smearing. Both values are without spin, so that they can be compared. rev-vdW-DF2 found no moment at the saddle, though r²SCAN may have a lower, magnetic state. The minima needn't be the lowest states of the reactants and products, and a star marks what is adsorbed. This tests the programs, and says nothing of the functional's own error.", "bonded": {"before": "N to 3 Ru", "top": "C to 1 Ru; N to 3 Ru", "after": "C to 3 Ru; N to 3 Ru"}, "top_above_the_minimum_before_it_eV": {"our DFT code": 1.456, "VASP": 1.46, "difference": "0.004 eV, 0.3% of their mean size"}, "top_above_the_minimum_after_it_eV": {"our DFT code": 1.769, "VASP": 1.769, "difference": "0.000 eV, 0.0% of their mean size"}, "run_times": ["r²SCAN+rVV10 single point on a slab in our DFT code, with a search for lower electronic states, 3 runs (69 atoms): 121 to 182 s each on 16 vCPUs (AMD EPYC)."]}